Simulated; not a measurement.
{"formula": "Fr3Hg2F7", "space_group": "I4/mmm", "property": "orbital make-up of the electronic states", "method": {"name": "r²SCAN, with Löwdin's projections of the states", "program": "our DFT code", "known_error": "In our tests on 61 crystals, our DFT code and VASP agreed within 0.05 eV on a centre and 1 point on a share nine times in ten, but another choice of orbitals often changes a share by 10 to 60% of itself, and typically moves a centre by 0.1 eV, or by 0.3 for an early metal's d and 0.7 for a metal's p."}, "notes": ["Our DFT code projects the states on free atoms' orbitals, made orthogonal by Löwdin's method, and our own script averages over energy, so counts and shares are approximate.", "A shell's centre is the mean energy of the middle 80% of its filled states, over all its element's atoms, and its marks are the means around their 10% and 90% points. Its count includes its share of the bonds, so a formally empty shell has one too.", "What a shell has below the lowest energy that is counted, as in the 2s bands of N, O and F, is left out, so its count can be short.", "Energies are from the valence-band top, and states are counted down to −12 eV, or −17 for Hg 5d. A shell may have gaps between its marks, so its centre is a mean and needn't be a level. Weight in a distant band can pull a mark far out, and the centre too.", "The shares of the highest filled and the lowest empty state are means over any states that are degenerate with them. Those within 0.3 eV can differ, since a flatter band nearby can outweigh that state.", "These states are calculated without spin–orbit coupling, which would split Hg 5d.", "The remaining notes are on the crystal's structure and ground state.", "Nearly all the compounds of Fr from which the hull is built are copies of like elements' compounds, so a missing competing phase is likelier than usual.", "The gap of a halide in r²SCAN is typically 25 to 35% too narrow, by our tests.", "With spin–orbit coupling a gap in r²SCAN is usually too narrow, so it needn't be nearer the real one than the gap without."], "caution": "Some of these results are doubtful; see the notes after them.", "values": {"filled_shells": {"Hg 5d": {"electrons_per_atom": 9.9, "centre_eV": -4.3, "lower_mark_eV": -5.7, "upper_mark_eV": -1.5}, "F 2p": {"electrons_per_atom": 5.8, "centre_eV": -2.37, "lower_mark_eV": -5.0, "upper_mark_eV": -1.3}}, "shares_within_0.3_eV_of_the_valence_band_top_percent": {"F 2p": 65, "Hg 5d": 34, "the rest": 1}, "shares_within_0.3_eV_of_the_conduction_band_bottom_percent": {"F 2p": 12, "Hg 5d": 1, "the rest": 87}, "shares_of_the_highest_filled_state_percent": {"F 2p": 65, "Hg 5d": 35}, "shares_of_the_lowest_empty_state_percent": {"F 2p": 10, "Hg 5d": 1, "the rest": 89}}, "structure": {"cell": {"a": 4.649, "c": 24.07}, "sites": [["Fr", "2a", 0, 0, 0], ["Fr", "4e", 0, 0, 0.1842], ["Hg", "4e", 0, 0, 0.4047], ["F", "2b", 0, 0, 0.5], ["F", "4e", 0, 0, 0.3112], ["F", "8g", 0, 0.5, 0.0946]], "relaxed_in": "r²SCAN", "starting_structure": "a guess, made by putting other elements into another crystal's structure, with its cell estimated from like compounds, by learned potentials and a fit to DFT's volumes"}, "ground_state": {"method": "r²SCAN", "program": "our DFT code", "energy_above_hull_meV_per_atom": 0, "magnetic_order": "none"}, "notes_on_the_results": {"notes": ["The rest of the states lies in shells that aren't named, such as most elements' outer s, or in no orbital, as between the atoms. At the conduction-band bottom it is so large that the named shells are a poor description. Most metals' empty p shells aren't projected on, so their neighbours' counts and shares take in part of that weight."]}, "run_times": {"this_property": ["Our DFT code, r²SCAN single point with density of states (12 atoms, 6×6×6 k-mesh, 12×12×12 k-mesh for the density of states): 57 s on 16 vCPUs (Intel Xeon)."]}}